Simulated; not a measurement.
{"series": "Re clusters on bare Ge(100), with buckled dimers (p(2×2))", "what_changes": "the number of atoms", "about": "These values are gathered from the members' own records, and the series may have further members that aren't given here. A pair of members is compared in the methods that have both. The methods disagree on it if two put it in opposite orders, each by more than any stated margin, and it's otherwise too close to tell if one is within that margin. Signs are counted likewise. A percentage is null where the mean size is within the margin. Agreement between methods doesn't show that they're right.", "quantities": [{"quantity": "energy per atom over the bulk metal, in eV", "methods_and_checks": ["Slab DFT in our DFT code, on the lowest flat and heaped clusters that a search with learned potentials and DFT found. Each semilocal method relaxed those, and any hybrid's or VASP's values are single points. A positive binding is a gain. One that breaks or much stretches a bond of the slab counts as reacted, and is used only where no other was found, or where most clusters react. A cluster is heaped if an atom sits on top of others, or stands over 1.2 Å above one and clearly further from the slab, so an upright one counts. Any other is called flat, and can be tilted, puckered or even three-dimensional. Either may be a saddle. This method missed our own marks against measurements. In r²SCAN+rVV10, dimers' binding on metals had a median error of 47% (0.09 eV; always guessing the measured median gives 34%), too strong in 6 of 14, with the right sign in 10 of 11 changes over 0.1 eV. Lone atoms' binding, nearly all on metals, had a median error of 26% (0.53 eV; always guessing the measured median gives 15%), too strong in 21 of 26, with the right sign in 48 of 62 changes over 0.1 eV. Whether the flat cluster of six is the lower gave the observed wetting in 50 of 59 pairs, and wrongly said 'wets' in 9 and 'does not wet' in 0, while guessing that metals alone are wetted gets 50. No nitride, silica or passivated face was among these. The search can miss a form's lowest cluster, and the slab, its mesh or a sheet's cell can be too small. A search of twice the effort from another seed, on 25 random pairs whose surface mostly stays intact, ended over 0.1 eV lower for 8 of 129 structures and as much higher for 1 (by at most 1.2 eV, or 11% of that one's binding against free atoms). It found 6 forms that the first hadn't, and missed 3. With a denser mesh (and a metal one layer thicker) or a wider sheet, the binding per atom of 12 clusters of four against free atoms moved by at most 0.09 eV (2%). Heaped less flat moved by at most 0.11 eV (10% of its mean size), but for one case whose new search missed the lowest heap, by 2.0 eV."], "members": [{"member": "2 atoms", "note": "The cluster that the energies use lies wholly beneath the slab's top layer, so they say nothing of how the metal binds to this surface or wets it. The surface reacts, and a lower structure may well have been missed.", "r²SCAN+rVV10": 1.7, "PBEsol": 1.52, "rev-vdW-DF2": 1.56}, {"member": "3 atoms", "note": "The cluster that the energies use lies wholly beneath the slab's top layer, so they say nothing of how the metal binds to this surface or wets it. The surface reacts, and a lower structure may well have been missed.", "r²SCAN+rVV10": 1.29, "PBEsol": 1.17, "rev-vdW-DF2": 1.15}], "agreement": {"margin": 0.04, "all methods": {"on_each_member's_sign": {"agree": 2, "disagree": 0}, "on_each_pair's_order": {"agree": 1, "disagree": 0}}, "PBEsol against r²SCAN+rVV10": {"on_each_member's_sign": {"agree": 2, "disagree": 0}, "on_each_pair's_order": {"agree": 1, "disagree": 0}, "mean_difference": -0.15, "mean_absolute_difference_as_percent_of_the_mean_size": 10.0, "mean_absolute_difference_in_changes_between_members_as_percent_of_their_mean_size": 14.6}, "rev-vdW-DF2 against r²SCAN+rVV10": {"on_each_member's_sign": {"agree": 2, "disagree": 0}, "on_each_pair's_order": {"agree": 1, "disagree": 0}, "mean_difference": -0.14, "mean_absolute_difference_as_percent_of_the_mean_size": 9.4, "mean_absolute_difference_in_changes_between_members_as_percent_of_their_mean_size": 0.0}}}]}